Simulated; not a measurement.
{"material": "P6₃/mmc AuSn(10-10) on I-42d CuInS₂(101)", "family": "metals on semiconductors and insulators", "design": {"substrate": "CuInS2", "film": "AuSn", "fit": 1}, "method": "One abrupt interface between two stoichiometric slabs in vacuum, at 0 K, with the film strained to the substrate. Indices are on the axes of each space group's standard setting. Each crystal was relaxed beforehand in r²SCAN+rVV10 in VASP. The learned potential PET-MAD ranked its faces and endings, and with D3 chose the arrangement, and but for magnetic metals and some other magnets set the film's thinning and inner displacements and each slab's far face, which DFT holds as they are. r²SCAN+rVV10 in our DFT code (PAW, 480 eV, dipole correction) relaxed up to 6 Å on each side of the interface, and the same atoms of each slab alone, for up to three pairs of endings. The values are those of the pair with the highest work of separation less the cost of its two cuts, which is the potential's less what the bare slabs gain in DFT. Band edges are those of the unstrained bulk crystals in HSE06, plus any spin–orbit shift from r²SCAN in VASP, lined up by the atoms' potentials in each slab's middle, and followed to the interface along any field there.", "check_against_measurements": {"summary": "The barriers were compared with published measurements on 249 pairs, whatever face was measured and with a pair's two barriers related by its measured gap, and were 0.45 eV off for electrons and 0.53 for holes (root mean square), with the largest misses on wide gaps. Their differences between two substrates under one metal beat predicting none, though for electrons only narrowly without the gaps of over 5 eV, but those between two metals on one substrate didn't: they were 0.44 eV off against 0.38, though 70% of those measured at 0.2 eV or more had the right sign. The works were compared with those of 62 pairs, mostly from liquid drops on ceramics or glass and then raised by 28% (the median by which the solid metals' calculated surface energies exceed their liquids' measured surface tensions), and were 0.76 J/m² too high on average, most of all on nitrides, SiC and diamond, and their differences were worse than predicting none (1.04 against 0.54 J/m²). The dipole is unchecked. Where two metals' barriers were calculated to differ by 0.65 eV or more, the measured difference was typically a third of that, so a ranking of metals is the calculation's, and may not hold in real contacts. The 25 electron barriers that were calculated at 0.6 eV or less, with 1.5 eV or more for holes, were 0.5 eV too low on average. About a fifth of the library was added after this comparison: most of its magnets, ordered alloys and semimetals, every crystal of over 24 atoms, and those with Pr, Nd or a noble gas. Eleven electron barriers with those metals, seven of them Cr's, were then 0.77 eV off, or 0.43 without Cr on BN, which was 2.2 eV too low. Three more were stopped unfinished.", "properties": {"electron barrier": {"bar": "missed, with an error in a change of substrate of 0.63 eV, against a bar of 0.40 and 1.31 for predicting no change", "least_change_taken_as_resolved": "0.65 eV"}, "hole barrier": {"bar": "missed, with an error in a change of substrate of 0.80 eV, against a bar of 0.40 and 1.71 for predicting no change", "least_change_taken_as_resolved": "0.8 eV"}}, "failed": {"a barrier's change between two metals on one substrate": "an error of 0.44 eV, against a bar of 0.40 and 0.38 for predicting no change", "work of separation": "an error in a change of 1.04 J/m², against a bar of 0.45 and 0.54 for predicting no change"}}, "known_limit": "Against measurements of liquid metals on crystals with a gap, this method's works of separation did worse than predicting no change. They are those of ideal, clean faces, and can be many times the measured ones, above all on diamond, SiC and nitrides. Our DFT code often warns that a k-mesh, which is shifted off Γ, lacks the crystal's symmetry. For 107 bulk crystals with that warning, the HSE06 gaps were within 0.1 eV of VASP's. Its effect on the slabs is untested.", "warnings": ["Nothing tests how far the two crystals would react in time, or whether this interface could be grown. Other faces, endings or oxygen contents can give very different values."], "substrate": {"formula": "CuInS2", "space_group": "I-42d", "lattice_lengths_A": [5.497, 5.497, 11.102], "face": "(101)", "cells_in_the_ending": 1, "outer_planes_before_relaxing": "S, In at 0.8 Å, S at 1.4 Å, In at 2.0 Å", "on_the_relaxed_bare_face": "each element's outermost atom lies at a depth of 0.0 Å for S, 1.3 Å for In and 3.1 Å for Cu", "hse06_gap_eV": 1.19, "r2scan_rvv10_gap_without_spin_orbit_coupling_eV": 0.36, "spin_orbit_coupling_included": true, "bare_ionisation_energy_eV": 5.98, "bare_electron_affinity_eV": 4.79}, "film": {"formula": "AuSn", "space_group": "P6_3/mmc", "lattice_lengths_A": [4.334, 4.334, 5.586], "face": "(10-10)", "cells_in_the_ending": 1, "outer_planes_before_relaxing": "Sn, Au₂ at 1.3 Å, Sn at 2.5 Å", "on_the_relaxed_bare_face": "each element's outermost atom lies at a depth of 0.0 Å for Sn and 1.3 Å for Au", "note": "The lattice lengths are the unstrained crystal's, and the bare levels the strained film's.", "bare_work_function_eV": 4.3}, "fit": "3 cells of AuSn(10-10) on 2 of CuInS₂(101), with [0001] along [010], in 68.1 Å² and 128 atoms; the film is strained by −1.6% and −4.7% in the plane and +4.4% along its normal", "values": {"electron_barrier_eV": 0.39, "hole_barrier_eV": 0.8, "work_of_separation_J_per_m2": 0.87, "shortest_distance_across_A": 2.51, "interface_dipole_eV": -0.88}, "standard_errors": {}, "definitions": {"electron_barrier_eV": "The substrate's conduction edge less the Fermi level.", "hole_barrier_eV": "The Fermi level less the substrate's valence edge.", "work_of_separation_J_per_m2": "The energy to part the interface into two relaxed slabs, with the film still strained.", "shortest_distance_across_A": "The shortest distance between an atom of the substrate and one of the film.", "interface_dipole_eV": "How far joining raises the film's levels against the substrate's, from where a common vacuum level puts them."}, "search": ["the learned potential PET-MAD, with D3's dispersion, relaxed 32 placings of 2 pairs of endings, and has a work of separation of 0.96 J/m² for this one", "CuInS₂ ends, before relaxing and in one cell of its face, in S, In at 0.8 Å, S at 1.4 Å, In at 2.0 Å", "AuSn ends, before relaxing and in one cell of its face, in Sn, Au₂ at 1.3 Å, Sn at 2.5 Å"], "other_endings": ["in the same DFT with CuInS₂ ending in Cu, S at 0.6 Å, Cu at 1.2 Å, S at 1.7 Å, which ranks 0.21 J/m² behind: electron barrier −0.12 eV, hole barrier 1.31 eV, dipole −0.29 eV and work of separation 0.66 J/m², with a bare ionisation energy of 5.90 eV for CuInS₂ and Sn–Cu nearest across (its joined cell's furthest atom, of Au, moved 1.04 Å; less sure, for charge in r²SCAN's own bands and a negative barrier)"], "bonding": "shortest distance across 2.51 Å (Sn–S, the film's atom first); contacts within 1.17 times their covalent radii and 0.7 Å of both atoms' shortest: Sn–S 4.4 per nm² at 2.51–2.75 Å, Au–In 1.5 per nm² at 2.71 Å, Sn–In 1.5 per nm² at 2.79 Å", "structure": {"cell_A": [[5.497, 0.0, 0.0], [0.0, 12.389, 0.0], [0.0, 0.0, 53.76]], "symbols": "Cu S Cu S In S In S Cu S Cu S In S In S Cu S Cu S In S In S Cu S Cu S In S In S Cu S Cu S In S In S Cu S Cu S In S In S Cu S Cu S In S In S Cu S Cu S In S In S Cu S Cu S In S In S Cu S Cu S In S In S Sn Au Au Sn Sn Au Au Sn Sn Au Au Sn Sn Au Au Sn Sn Au Au Sn Sn Au Au Sn Sn Au Au Sn Sn Au Au Sn Sn Au Au Sn Sn Au Au Sn Sn Au Au Sn Sn Au Au Sn", "substrate_atoms": 80, "positions_from_the_learned_potential_A": [[5.49, 0.66, 7.69], [1.46, 2.06, 7.06], [0.31, 3.42, 8.34], [1.24, 5.57, 8.52], [2.64, 1.44, 9.1], [4.22, 3.24, 9.89], [2.75, 5.15, 10.47], [1.39, 0.86, 11.21], [0.01, 2.63, 11.69], [1.21, 4.49, 12.31], [2.75, 0.14, 12.92], [4.12, 1.93, 13.39], [2.75, 3.85, 14.15], [4.28, 5.71, 14.77], [0.0, 1.36, 15.38], [1.37, 3.29, 16.14], [0.0, 5.07, 16.62], [3.96, 0.73, 17.23], [2.75, 2.58, 17.85], [4.12, 4.37, 18.32], [0.0, 0.1, 19.08], [1.53, 1.95, 19.7], [0.0, 3.8, 20.31], [1.37, 5.73, 21.07], [2.75, 1.32, 21.54], [3.96, 3.17, 22.16], [2.75, 5.02, 22.77], [1.37, 0.61, 23.25], [0.0, 2.54, 24.01], [1.53, 4.39, 24.62], [2.75, 0.05, 25.24], [4.12, 1.97, 25.98], [2.77, 3.75, 26.45], [3.94, 5.63, 27.06], [5.48, 1.23, 27.69], [1.34, 3.07, 28.09], [5.49, 4.99, 28.9], [4.3, 0.61, 29.52], [2.62, 2.34, 30.1], [4.1, 4.33, 30.82], [2.74, 6.86, 7.69], [4.21, 8.25, 7.06], [3.06, 9.61, 8.34], [3.99, 11.76, 8.52], [5.39, 7.64, 9.1], [1.48, 9.43, 9.89], [0.0, 11.35, 10.47], [4.14, 7.05, 11.21], [2.76, 8.82, 11.69], [3.96, 10.68, 12.31], [5.5, 6.34, 12.92], [1.37, 8.12, 13.39], [0.0, 10.05, 14.15], [1.53, 11.9, 14.77], [2.75, 7.56, 15.38], [4.12, 9.48, 16.14], [2.75, 11.27, 16.62], [1.21, 6.92, 17.23], [5.5, 8.78, 17.85], [1.37, 10.56, 18.32], [2.75, 6.29, 19.08], [4.28, 8.14, 19.7], [2.75, 10.0, 20.31], [4.12, 11.92, 21.07], [0.0, 7.51, 21.54], [1.21, 9.36, 22.16], [5.5, 11.22, 22.77], [4.12, 6.81, 23.25], [2.75, 8.73, 24.01], [4.28, 10.58, 24.62], [0.0, 6.24, 25.24], [1.38, 8.15, 26.01], [5.46, 9.91, 26.5], [1.22, 11.78, 27.04], [2.71, 7.47, 27.76], [4.17, 9.16, 28.25], [2.85, 11.16, 28.82], [1.47, 6.87, 29.6], [5.27, 8.6, 30.53], [1.21, 10.73, 30.63], [5.29, 12.27, 46.7], [3.91, 1.94, 45.38], [1.17, 1.94, 45.38], [2.54, 4.01, 44.07], [5.29, 1.94, 42.88], [3.92, 12.26, 41.53], [1.17, 12.26, 41.53], [2.54, 1.93, 40.13], [5.29, 12.26, 39.01], [3.9, 1.99, 37.63], [1.15, 1.92, 37.63], [2.47, 4.05, 36.31], [5.3, 1.97, 35.12], [3.9, 12.34, 33.8], [1.1, 12.13, 34.05], [2.23, 1.9, 32.81], [5.29, 4.01, 46.7], [3.91, 6.07, 45.38], [1.17, 6.07, 45.38], [2.54, 8.14, 44.07], [5.29, 6.07, 42.88], [3.92, 4.0, 41.53], [1.17, 4.0, 41.53], [2.54, 6.06, 40.13], [5.29, 4.0, 39.01], [3.91, 6.07, 37.59], [1.14, 6.12, 37.62], [2.58, 8.11, 36.18], [5.13, 6.22, 35.0], [3.88, 3.95, 33.86], [1.12, 4.2, 33.81], [2.37, 5.99, 32.04], [5.29, 8.14, 46.7], [3.91, 10.2, 45.38], [1.17, 10.2, 45.38], [2.54, 12.26, 44.07], [5.29, 10.2, 42.88], [3.92, 8.13, 41.53], [1.17, 8.13, 41.53], [2.54, 10.19, 40.13], [5.29, 8.13, 39.01], [3.92, 10.15, 37.65], [1.16, 10.15, 37.61], [2.58, 12.24, 36.4], [5.19, 10.03, 35.06], [4.13, 7.89, 32.85], [1.28, 8.14, 33.8], [2.64, 10.22, 32.63]], "relaxed_positions_A": [[5.49, 0.66, 7.69], [1.46, 2.06, 7.06], [0.31, 3.42, 8.34], [1.24, 5.57, 8.52], [2.64, 1.44, 9.1], [4.22, 3.24, 9.89], [2.75, 5.15, 10.47], [1.39, 0.86, 11.21], [0.01, 2.63, 11.69], [1.21, 4.49, 12.31], [2.75, 0.14, 12.92], [4.12, 1.93, 13.39], [2.75, 3.85, 14.15], [4.28, 5.71, 14.77], [0.0, 1.36, 15.38], [1.37, 3.29, 16.14], [0.0, 5.07, 16.62], [3.96, 0.73, 17.23], [2.75, 2.58, 17.85], [4.12, 4.37, 18.32], [0.0, 0.1, 19.08], [1.53, 1.95, 19.7], [0.0, 3.8, 20.31], [1.37, 5.73, 21.07], [2.75, 1.32, 21.54], [3.96, 3.17, 22.16], [2.75, 5.02, 22.77], [1.37, 0.61, 23.25], [0.0, 2.54, 24.01], [1.53, 4.39, 24.62], [2.75, 0.05, 25.24], [4.11, 1.98, 25.98], [2.76, 3.76, 26.47], [3.93, 5.64, 27.08], [5.47, 1.24, 27.68], [1.33, 3.06, 28.11], [5.48, 5.0, 28.9], [4.29, 0.6, 29.51], [2.64, 2.34, 30.09], [4.12, 4.31, 30.83], [2.74, 6.86, 7.69], [4.21, 8.25, 7.06], [3.06, 9.61, 8.34], [3.99, 11.76, 8.52], [5.39, 7.64, 9.1], [1.48, 9.43, 9.89], [0.0, 11.35, 10.47], [4.14, 7.05, 11.21], [2.76, 8.82, 11.69], [3.96, 10.68, 12.31], [5.5, 6.34, 12.92], [1.37, 8.12, 13.39], [0.0, 10.05, 14.15], [1.53, 11.9, 14.77], [2.75, 7.56, 15.38], [4.12, 9.48, 16.14], [2.75, 11.27, 16.62], [1.21, 6.92, 17.23], [5.5, 8.78, 17.85], [1.37, 10.56, 18.32], [2.75, 6.29, 19.08], [4.28, 8.14, 19.7], [2.75, 10.0, 20.31], [4.12, 11.92, 21.07], [0.0, 7.51, 21.54], [1.21, 9.36, 22.16], [5.5, 11.22, 22.77], [4.12, 6.81, 23.25], [2.75, 8.73, 24.01], [4.28, 10.58, 24.62], [0.0, 6.24, 25.24], [1.38, 8.16, 26.02], [5.46, 9.91, 26.51], [1.2, 11.78, 27.04], [2.71, 7.48, 27.78], [4.17, 9.17, 28.28], [2.81, 11.15, 28.82], [1.45, 6.89, 29.61], [5.24, 8.62, 30.57], [1.16, 10.76, 30.65], [5.32, 12.28, 46.7], [3.94, 1.96, 45.38], [1.21, 1.96, 45.38], [2.58, 4.02, 44.06], [5.33, 1.95, 42.88], [3.96, 12.28, 41.53], [1.21, 12.28, 41.53], [2.58, 1.95, 40.13], [5.33, 12.28, 39.01], [3.95, 2.04, 37.64], [1.2, 1.91, 37.63], [2.48, 4.06, 36.3], [5.35, 1.96, 35.13], [3.91, 12.35, 33.82], [1.11, 12.1, 34.05], [2.21, 1.9, 32.81], [5.32, 4.02, 46.7], [3.94, 6.09, 45.38], [1.21, 6.09, 45.38], [2.58, 8.15, 44.06], [5.33, 6.08, 42.88], [3.96, 4.02, 41.53], [1.21, 4.02, 41.53], [2.58, 6.08, 40.13], [5.33, 4.02, 39.01], [3.96, 6.09, 37.59], [1.19, 6.15, 37.61], [2.64, 8.13, 36.11], [5.14, 6.2, 35.0], [3.92, 3.89, 33.9], [1.16, 4.24, 33.79], [2.4, 5.95, 32.01], [5.32, 8.15, 46.7], [3.94, 10.22, 45.38], [1.21, 10.22, 45.38], [2.58, 12.28, 44.06], [5.33, 10.21, 42.88], [3.96, 8.15, 41.53], [1.21, 8.15, 41.53], [2.58, 10.21, 40.13], [5.33, 8.15, 39.01], [3.96, 10.16, 37.69], [1.2, 10.16, 37.54], [2.66, 12.25, 36.39], [5.17, 10.04, 35.1], [4.07, 7.88, 32.9], [1.25, 8.19, 33.76], [2.69, 10.25, 32.57]], "largest_force_eV_per_A": 0.019}, "run_times": ["structure search with the learned potential PET-MAD and D3 (128 atoms): 350 s on 16 vCPUs (AMD EPYC).", "r²SCAN+rVV10 potentials and edges of a bulk crystal in our DFT code (8 atoms): 5 s on 16 vCPUs (AMD EPYC).", "HSE06 band edges of a bulk crystal in our DFT code (8 atoms): 9 s on 16 vCPUs (AMD EPYC).", "r²SCAN+rVV10 relaxation of a slab in our DFT code, 5 runs (48 to 128 atoms): 50 to 549 s each on 16 vCPUs (AMD EPYC, Intel Xeon).", "r²SCAN+rVV10 single point of a slab in our DFT code, 2 runs (128 atoms): 182 to 292 s each on 60 vCPUs (AMD EPYC).", "r²SCAN+rVV10 single point of a slab in our DFT code, 3 runs (48 to 80 atoms): 74 to 176 s each on 16 vCPUs (AMD EPYC, Intel Xeon)."]}